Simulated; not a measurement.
{"series": "Crystals of H and Zr", "what_changes": "the composition, and with it the structure", "about": "These values are gathered from the members' own records, and the series may have further members that aren't given here. A pair of members is compared in the methods that have both. The methods disagree on it if two put it in opposite orders, each by more than any stated margin, and it's otherwise too close to tell if one is within that margin. Signs are counted likewise. A percentage is null where the mean size is within the margin. Agreement between methods doesn't show that they're right.", "quantities": [{"quantity": "the static energy of formation from the elements, in eV an atom", "methods_and_checks": ["Plane-wave PAW DFT, with no Hubbard U or spin–orbit coupling. rev-vdW-DF2 made the structures, and the other functionals are single points on those. Each energy had a search for lower electronic states, and is extrapolated to no smearing. optB88-vdW is close kin to rev-vdW-DF2, so their agreement shows little, and RPBE has no dispersion, which leaves layered and molecular crystals strained or unbound. H is counted from the free molecule. This sort of solid hasn't been checked against measurements here."], "members": [{"member": "ZrH2 in I4/mmm (139)", "rev-vdW-DF2": -0.603, "r²SCAN+rVV10": -0.663, "optB88-vdW": -0.606, "RPBE": -0.48}, {"member": "ZrH in P4_2/mmc (131)", "rev-vdW-DF2": -0.447, "r²SCAN+rVV10": -0.511, "optB88-vdW": -0.451, "RPBE": -0.367}], "agreement": {"margin": 0.01, "all methods": {"on_each_member's_sign": {"agree": 2, "disagree": 0}, "on_each_pair's_order": {"agree": 1, "disagree": 0}}, "r²SCAN+rVV10 against rev-vdW-DF2": {"on_each_member's_sign": {"agree": 2, "disagree": 0}, "on_each_pair's_order": {"agree": 1, "disagree": 0}, "mean_difference": -0.062, "mean_absolute_difference_as_percent_of_the_mean_size": 11.8, "mean_absolute_difference_in_changes_between_members_as_percent_of_their_mean_size": 2.6}, "optB88-vdW against rev-vdW-DF2": {"on_each_member's_sign": {"agree": 2, "disagree": 0}, "on_each_pair's_order": {"agree": 1, "disagree": 0}, "mean_difference": -0.0035, "mean_absolute_difference_as_percent_of_the_mean_size": 0.7, "mean_absolute_difference_in_changes_between_members_as_percent_of_their_mean_size": 0.6}, "RPBE against rev-vdW-DF2": {"on_each_member's_sign": {"agree": 2, "disagree": 0}, "on_each_pair's_order": {"agree": 1, "disagree": 0}, "mean_difference": 0.102, "mean_absolute_difference_as_percent_of_the_mean_size": 19.3, "mean_absolute_difference_in_changes_between_members_as_percent_of_their_mean_size": 27.6}}}]}